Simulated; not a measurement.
{"material": "Cmce Ba₂PdF₆(100) on Immm RbO(001)", "family": "junctions of semiconductors and insulators", "design": {"substrate": "RbO", "film": "Ba2PdF6", "fit": 1}, "method": "One abrupt interface between two stoichiometric slabs in vacuum, at 0 K, with the film strained to the substrate. Indices are on the axes of each space group's standard setting. Each crystal was relaxed beforehand in r²SCAN+rVV10 in VASP. The learned potential PET-MAD ranked its faces and endings, and with D3 chose the arrangement, and but for magnetic metals and some other magnets set the film's thinning and inner displacements and each slab's far face, which DFT holds as they are. r²SCAN+rVV10 in our DFT code (PAW, 480 eV, dipole correction) relaxed up to 6 Å on each side of the interface, and the same atoms of each slab alone, for up to three pairs of endings. The values are those of the pair with the highest work of separation less the cost of its two cuts, which is the potential's less what the bare slabs gain in DFT. Band edges are those of the unstrained bulk crystals in HSE06, plus any spin–orbit shift from r²SCAN in VASP, lined up by the atoms' potentials in each slab's middle, and followed to the interface along any field there.", "check_against_measurements": {"summary": "The valence offsets were compared with published measurements on 103 pairs, whatever face was measured, and the conduction offsets on 40, many of them derived from measured gaps. They were 0.91 and 0.93 eV off (root mean square). Half of the valence offsets were within 0.38 eV, but 19 missed by over 1 eV, and the worst by 3.9 eV. Sorted afterwards, those with a face that is said to be made neutral by a partly filled plane, or with a warning of a field, did no better than predicting no change, and those with a gap of over 6 eV were about 1.2 eV off. The work and the dipole are unchecked. About a fifth of the library was added after this comparison: most of its magnets, ordered alloys and semimetals, every crystal of over 24 atoms, and those with Pr, Nd or a noble gas.", "properties": {"valence offset": {"bar": "missed, with a mean error in a change of 0.92 eV, against a bar of 0.35 and 1.76 for predicting no change", "least_change_taken_as_resolved": "0.95 eV"}, "conduction offset": {"bar": "missed, with a mean error in a change of 0.70 eV, against a bar of 0.35 and 1.42 for predicting no change", "least_change_taken_as_resolved": "0.95 eV"}}}, "known_limit": "Our DFT code often warns that a k-mesh, which is shifted off Γ, lacks the crystal's symmetry. For 107 bulk crystals with that warning, the HSE06 gaps were within 0.1 eV of VASP's. Its effect on the slabs is untested.", "warnings": ["Nothing tests how far the two crystals would react in time, or whether this interface could be grown. Other faces, endings or oxygen contents can give very different values."], "caution": "Some of these results are doubtful; see the notes after them.", "substrate": {"formula": "RbO", "space_group": "Immm", "lattice_lengths_A": [4.14, 5.951, 7.025], "face": "(001)", "cells_in_the_ending": 1, "outer_planes_before_relaxing": "Rb, O₂ at 1.7 Å (the cut goes through a plane of Rb₂, and leaves it partly filled, with Rb)", "on_the_relaxed_bare_face": "each element's outermost atom lies at a depth of 0.0 Å for Rb and 1.5 Å for O", "hse06_gap_eV": 3.5, "r2scan_rvv10_gap_without_spin_orbit_coupling_eV": 2.21, "spin_orbit_coupling_included": true, "bare_ionisation_energy_eV": 2.15, "bare_electron_affinity_eV": -1.35}, "film": {"formula": "Ba2PdF6", "space_group": "Cmce", "lattice_lengths_A": [17.05, 6.141, 6.14], "face": "(100)", "cells_in_the_ending": 1, "outer_planes_before_relaxing": "F₂, Ba₂ at 1.5 Å, F₄ at 2.9 Å (the cut goes through a plane of F₄, and leaves it partly filled, with F₂)", "on_the_relaxed_bare_face": "each element's outermost atom lies at a depth of 0.0 Å for F, 1.2 Å for Ba and 3.9 Å for Pd", "note": "The lattice lengths are the unstrained crystal's, and the bare levels the strained film's.", "hse06_gap_eV": 4.02, "r2scan_rvv10_gap_without_spin_orbit_coupling_eV": 2.19, "spin_orbit_coupling_included": true, "bare_ionisation_energy_eV": 7.76, "bare_electron_affinity_eV": 3.74}, "fit": "2 cells of Ba₂PdF₆(100) on 3 of RbO(001), with [001] along [010], in 73.9 Å² and 180 atoms; the film is strained by +1.1% and −3.1% in the plane and +1.2% along its normal", "values": {"valence_offset_eV": -1.97, "conduction_offset_eV": -1.44, "work_of_separation_J_per_m2": 0.45, "shortest_distance_across_A": 2.77, "interface_dipole_eV": 3.64, "alignment": "staggered (type II), with the lower conduction edge in Ba₂PdF₆ and the higher valence edge in RbO"}, "standard_errors": {}, "definitions": {"valence_offset_eV": "The film's valence edge less the substrate's.", "conduction_offset_eV": "The film's conduction edge less the substrate's.", "work_of_separation_J_per_m2": "The energy to part the interface into two relaxed slabs, with the film still strained.", "shortest_distance_across_A": "The shortest distance between an atom of the substrate and one of the film.", "interface_dipole_eV": "How far joining raises the film's levels against the substrate's, from where a common vacuum level puts them."}, "search": ["the learned potential PET-MAD, with D3's dispersion, relaxed 32 placings, and has a work of separation of 0.68 J/m² for this one", "RbO ends, before relaxing and in one cell of its face, in Rb, O₂ at 1.7 Å (the cut goes through a plane of Rb₂, and leaves it partly filled, with Rb)", "Ba₂PdF₆ ends, before relaxing and in one cell of its face, in F₂, Ba₂ at 1.5 Å, F₄ at 2.9 Å (the cut goes through a plane of F₄, and leaves it partly filled, with F₂)"], "other_endings": [], "bonding": "shortest distance across 2.77 Å (F–Rb, the film's atom first); contacts within 1.17 times their covalent radii and 0.7 Å of both atoms' shortest: F–Rb 5.4 per nm² at 2.77–2.93 Å", "structure": {"cell_A": [[0.0, 5.951, 0.0], [-12.42, 0.0, 0.0], [0.0, 0.0, 61.44]], "symbols": "Rb O O Rb Rb O O Rb Rb O O Rb Rb O O Rb Rb O O Rb Rb O O Rb Rb O O Rb Rb O O Rb Rb O O Rb Rb O O Rb Rb O O Rb Rb O O Rb Rb O O Rb Rb O O Rb Rb O O Rb Rb O O Rb Rb O O Rb Rb O O Rb F F Ba Ba F F F F Pd Pd F F F F Ba Ba F F F F Ba Ba F F F F Pd Pd F F F F Ba Ba F F F F Ba Ba F F F F Pd Pd F F F F Ba Ba F F F F Ba Ba F F F F Pd Pd F F F F Ba Ba F F F F Ba Ba F F F F Pd Pd F F F F Ba Ba F F F F Ba Ba F F F F Pd Pd F F F F Ba Ba F F", "substrate_atoms": 72, "positions_from_the_learned_potential_A": [[-4.15, 5.94, 6.53], [-6.22, 5.19, 8.11], [-6.22, 0.75, 8.11], [-4.15, 0.0, 9.84], [-6.21, 2.97, 9.73], [-4.14, 2.22, 11.53], [-4.14, 3.72, 11.53], [-6.21, 2.98, 13.24], [-4.14, 0.0, 13.31], [-6.21, 5.19, 15.03], [-6.21, 0.76, 15.03], [-4.14, 0.0, 16.75], [-6.21, 2.98, 16.82], [-4.14, 2.22, 18.54], [-4.14, 3.73, 18.54], [-6.21, 2.98, 20.27], [-4.14, 0.0, 20.33], [-6.21, 5.2, 21.99], [-6.21, 0.74, 22.0], [-4.12, 0.0, 23.87], [-6.17, 2.97, 23.72], [-8.23, 2.22, 25.41], [-8.22, 3.7, 25.39], [-6.14, 2.96, 27.13], [-0.01, 5.94, 6.53], [-2.08, 5.19, 8.11], [-2.08, 0.75, 8.11], [-0.01, 0.0, 9.84], [-2.07, 2.97, 9.73], [-0.0, 2.22, 11.53], [-0.0, 3.72, 11.53], [-2.07, 2.98, 13.24], [-0.0, 0.0, 13.31], [-2.07, 5.19, 15.03], [-2.07, 0.76, 15.03], [-0.0, 0.0, 16.75], [-2.07, 2.98, 16.82], [-0.0, 2.22, 18.54], [-0.0, 3.73, 18.54], [-2.07, 2.98, 20.27], [-0.0, 0.0, 20.33], [-2.06, 5.21, 22.0], [-2.06, 0.75, 22.0], [-12.4, 0.02, 23.9], [-2.0, 2.98, 23.72], [-4.09, 2.24, 25.36], [-4.09, 3.72, 25.36], [-2.03, 3.0, 27.11], [-8.29, 5.94, 6.53], [-10.36, 5.19, 8.11], [-10.36, 0.75, 8.11], [-8.29, 0.0, 9.84], [-10.35, 2.97, 9.73], [-8.28, 2.22, 11.53], [-8.28, 3.72, 11.53], [-10.35, 2.98, 13.24], [-8.28, 0.0, 13.31], [-10.35, 5.19, 15.03], [-10.35, 0.76, 15.03], [-8.28, 0.0, 16.75], [-10.35, 2.98, 16.82], [-8.28, 2.22, 18.54], [-8.28, 3.73, 18.54], [-10.35, 2.98, 20.27], [-8.28, 0.0, 20.33], [-10.35, 5.2, 22.0], [-10.34, 0.74, 22.01], [-8.26, 5.94, 23.9], [-10.3, 2.97, 23.75], [-12.37, 2.26, 25.4], [-12.36, 3.73, 25.41], [-10.28, 2.98, 27.22], [-5.5, 1.55, 54.91], [-8.69, 4.42, 54.91], [-10.19, 0.02, 53.68], [-7.09, 2.99, 53.66], [-6.05, 0.96, 52.24], [-9.17, 2.04, 52.32], [-8.11, 5.03, 52.25], [-5.02, 3.96, 52.29], [-7.09, 0.02, 50.86], [-10.2, 2.99, 50.89], [-8.11, 5.03, 49.47], [-4.99, 3.92, 49.45], [-6.08, 0.96, 49.47], [-9.18, 2.05, 49.48], [-10.2, 0.02, 48.11], [-7.09, 3.0, 48.12], [-8.62, 1.51, 46.57], [-8.67, 4.48, 46.57], [-5.57, 4.48, 46.57], [-5.51, 1.51, 46.57], [-7.09, 0.02, 45.02], [-10.2, 3.0, 45.02], [-9.18, 0.96, 43.67], [-6.09, 2.07, 43.68], [-5.0, 5.03, 43.67], [-8.11, 3.94, 43.66], [-10.2, 0.02, 42.26], [-7.09, 3.0, 42.26], [-5.0, 5.03, 40.84], [-8.09, 3.92, 40.83], [-9.18, 0.96, 40.84], [-6.08, 2.05, 40.85], [-7.09, 0.02, 39.49], [-10.2, 3.0, 39.49], [-5.51, 1.51, 37.94], [-5.57, 4.48, 37.94], [-8.67, 4.48, 37.94], [-8.62, 1.51, 37.94], [-10.2, 0.02, 36.4], [-7.09, 3.0, 36.39], [-6.1, 0.92, 35.06], [-9.19, 2.04, 34.95], [-8.16, 5.0, 34.97], [-4.99, 3.93, 34.95], [-7.09, 0.01, 33.63], [-10.2, 2.99, 33.56], [-8.11, 5.12, 32.12], [-5.0, 3.96, 32.09], [-6.0, 0.92, 32.24], [-9.23, 1.97, 32.11], [-3.99, 0.0, 30.84], [-7.12, 2.96, 31.1], [-8.79, 4.14, 29.47], [-5.5, 1.68, 29.52], [-11.71, 1.55, 54.91], [-2.48, 4.42, 54.91], [-3.98, 0.02, 53.68], [-0.88, 2.99, 53.66], [-12.26, 0.96, 52.24], [-2.96, 2.04, 52.32], [-1.9, 5.03, 52.25], [-11.23, 3.96, 52.29], [-0.88, 0.02, 50.86], [-3.99, 2.99, 50.89], [-1.9, 5.03, 49.47], [-11.2, 3.92, 49.45], [-12.29, 0.96, 49.47], [-2.97, 2.05, 49.48], [-3.99, 0.02, 48.11], [-0.88, 3.0, 48.12], [-2.41, 1.51, 46.57], [-2.46, 4.48, 46.57], [-11.78, 4.48, 46.57], [-11.72, 1.51, 46.57], [-0.88, 0.02, 45.02], [-3.99, 3.0, 45.02], [-2.97, 0.96, 43.67], [-12.3, 2.07, 43.68], [-11.21, 5.03, 43.67], [-1.9, 3.94, 43.66], [-3.99, 0.02, 42.26], [-0.88, 3.0, 42.26], [-11.21, 5.03, 40.84], [-1.88, 3.92, 40.83], [-2.97, 0.96, 40.84], [-12.29, 2.05, 40.85], [-0.88, 0.02, 39.49], [-3.99, 3.0, 39.49], [-11.72, 1.51, 37.94], [-11.78, 4.48, 37.94], [-2.46, 4.48, 37.94], [-2.41, 1.51, 37.94], [-3.99, 0.02, 36.4], [-0.88, 3.0, 36.39], [-12.26, 0.97, 35.0], [-2.97, 2.05, 34.94], [-1.9, 5.05, 35.03], [-11.2, 3.94, 34.96], [-0.87, 0.02, 33.63], [-3.99, 2.99, 33.54], [-1.93, 5.07, 32.2], [-11.18, 3.99, 32.11], [-12.24, 0.87, 32.16], [-2.99, 2.01, 32.08], [-10.2, 5.95, 30.8], [-0.86, 2.99, 31.09], [-2.5, 4.26, 29.52], [-11.61, 1.78, 29.48]], "relaxed_positions_A": [[-4.15, 5.94, 6.53], [-6.22, 5.19, 8.11], [-6.22, 0.75, 8.11], [-4.15, 0.0, 9.84], [-6.21, 2.97, 9.73], [-4.14, 2.22, 11.53], [-4.14, 3.72, 11.53], [-6.21, 2.98, 13.24], [-4.14, 0.0, 13.31], [-6.21, 5.19, 15.03], [-6.21, 0.76, 15.03], [-4.14, 0.0, 16.75], [-6.21, 2.98, 16.82], [-4.14, 2.22, 18.54], [-4.14, 3.73, 18.54], [-6.21, 2.98, 20.27], [-4.14, 0.0, 20.33], [-6.21, 5.2, 22.03], [-6.21, 0.74, 22.03], [-4.13, 0.0, 23.88], [-6.18, 2.97, 23.71], [-8.25, 2.23, 25.43], [-8.24, 3.69, 25.4], [-6.16, 2.94, 27.1], [-0.01, 5.94, 6.53], [-2.08, 5.19, 8.11], [-2.08, 0.75, 8.11], [-0.01, 0.0, 9.84], [-2.07, 2.97, 9.73], [-0.0, 2.22, 11.53], [-0.0, 3.72, 11.53], [-2.07, 2.98, 13.24], [0.0, 0.0, 13.31], [-2.07, 5.19, 15.03], [-2.07, 0.76, 15.03], [0.0, 0.0, 16.75], [-2.07, 2.98, 16.82], [0.0, 2.22, 18.54], [0.0, 3.73, 18.54], [-2.07, 2.98, 20.27], [0.0, 0.0, 20.33], [-2.06, 5.21, 22.04], [-2.06, 0.75, 22.03], [-12.41, 0.01, 23.9], [-2.03, 2.98, 23.71], [-4.1, 2.24, 25.39], [-4.11, 3.71, 25.39], [-2.05, 3.0, 27.09], [-8.29, 5.94, 6.53], [-10.36, 5.19, 8.11], [-10.36, 0.75, 8.11], [-8.29, 0.0, 9.84], [-10.35, 2.97, 9.73], [-8.28, 2.22, 11.53], [-8.28, 3.72, 11.53], [-10.35, 2.98, 13.24], [-8.28, 0.0, 13.31], [-10.35, 5.19, 15.03], [-10.35, 0.76, 15.03], [-8.28, 0.0, 16.75], [-10.35, 2.98, 16.82], [-8.28, 2.22, 18.54], [-8.28, 3.73, 18.54], [-10.35, 2.98, 20.27], [-8.28, 0.0, 20.33], [-10.35, 5.21, 22.04], [-10.34, 0.74, 22.04], [-8.27, 5.94, 23.89], [-10.32, 2.98, 23.75], [-12.38, 2.26, 25.41], [-12.38, 3.72, 25.44], [-10.3, 2.98, 27.22], [-5.49, 1.55, 54.86], [-8.69, 4.42, 54.87], [-10.19, 0.02, 53.64], [-7.09, 2.99, 53.62], [-6.05, 0.97, 52.2], [-9.17, 2.05, 52.27], [-8.11, 5.03, 52.21], [-5.02, 3.96, 52.25], [-7.09, 0.02, 50.82], [-10.19, 3.0, 50.84], [-8.1, 5.03, 49.42], [-4.98, 3.92, 49.41], [-6.07, 0.96, 49.42], [-9.18, 2.05, 49.43], [-10.19, 0.02, 48.07], [-7.09, 3.0, 48.07], [-8.62, 1.51, 46.52], [-8.67, 4.48, 46.52], [-5.56, 4.48, 46.52], [-5.51, 1.51, 46.52], [-7.09, 0.02, 44.98], [-10.19, 3.0, 44.97], [-9.18, 0.96, 43.62], [-6.09, 2.07, 43.64], [-5.0, 5.04, 43.62], [-8.11, 3.94, 43.61], [-10.19, 0.02, 42.21], [-7.09, 3.0, 42.21], [-5.0, 5.03, 40.8], [-8.09, 3.92, 40.78], [-9.18, 0.96, 40.8], [-6.07, 2.05, 40.81], [-7.09, 0.02, 39.44], [-10.19, 3.0, 39.45], [-5.51, 1.51, 37.9], [-5.56, 4.48, 37.9], [-8.67, 4.48, 37.9], [-8.61, 1.51, 37.9], [-10.2, 0.02, 36.35], [-7.09, 3.0, 36.35], [-6.15, 0.86, 35.1], [-9.16, 2.02, 34.96], [-8.2, 4.96, 34.91], [-5.02, 3.95, 34.96], [-7.1, 0.01, 33.6], [-10.2, 2.99, 33.53], [-8.07, 5.17, 32.05], [-5.02, 3.99, 32.01], [-5.96, 0.95, 32.28], [-9.24, 1.93, 32.05], [-4.0, 0.0, 30.79], [-7.14, 2.95, 31.07], [-8.79, 4.13, 29.45], [-5.58, 1.62, 29.5], [-11.7, 1.55, 54.86], [-2.48, 4.42, 54.87], [-3.98, 0.02, 53.64], [-0.88, 2.99, 53.62], [-12.26, 0.97, 52.2], [-2.96, 2.05, 52.27], [-1.9, 5.03, 52.21], [-11.23, 3.96, 52.25], [-0.88, 0.02, 50.82], [-3.98, 3.0, 50.84], [-1.89, 5.03, 49.42], [-11.19, 3.92, 49.41], [-12.28, 0.96, 49.42], [-2.97, 2.05, 49.43], [-3.98, 0.02, 48.07], [-0.88, 3.0, 48.07], [-2.41, 1.51, 46.52], [-2.46, 4.48, 46.52], [-11.77, 4.48, 46.52], [-11.72, 1.51, 46.52], [-0.88, 0.02, 44.98], [-3.98, 3.0, 44.97], [-2.97, 0.96, 43.62], [-12.3, 2.07, 43.64], [-11.21, 5.04, 43.62], [-1.9, 3.94, 43.61], [-3.98, 0.02, 42.21], [-0.88, 3.0, 42.21], [-11.21, 5.03, 40.8], [-1.88, 3.92, 40.78], [-2.97, 0.96, 40.8], [-12.28, 2.05, 40.81], [-0.88, 0.02, 39.44], [-3.98, 3.0, 39.45], [-11.72, 1.51, 37.9], [-11.77, 4.48, 37.9], [-2.46, 4.48, 37.9], [-2.4, 1.51, 37.9], [-3.98, 0.02, 36.35], [-0.88, 3.0, 36.35], [-12.24, 0.98, 34.96], [-2.94, 2.03, 34.95], [-1.88, 5.08, 35.04], [-11.23, 3.96, 34.96], [-0.87, 0.02, 33.6], [-3.99, 2.99, 33.51], [-1.96, 5.06, 32.21], [-11.19, 4.03, 32.04], [-12.26, 0.84, 32.11], [-2.97, 1.98, 32.01], [-10.2, 5.95, 30.72], [-0.85, 2.99, 31.05], [-2.46, 4.3, 29.5], [-11.64, 1.77, 29.45]], "largest_force_eV_per_A": 0.073}, "notes_on_the_results": {"warnings": ["Alone, the slab of RbO has states deep in its gap, as a face that isn't fully reconstructed does. Its bare levels, the dipole and the work may therefore be far from a real surface's, and so may the line-up where the crystals hardly bond.", "Ba₂PdF₆'s bare levels, and so the dipole, are those of its partly filled plane, and may be far from a real surface's. So may the line-up, where the crystals hardly bond.", "The joined cell has next to no gap in r²SCAN, so the offsets depend on how the states there are filled."]}, "run_times": ["structure search with the learned potential PET-MAD and D3 (180 atoms): 469 s on 16 vCPUs (AMD EPYC).", "r²SCAN+rVV10 potentials and edges of a bulk crystal in our DFT code, 2 runs (4 to 18 atoms): 5 to 8 s each on 16 vCPUs (AMD EPYC).", "HSE06 band edges of a bulk crystal in our DFT code, 2 runs (4 to 18 atoms): 6 to 13 s each on 16 vCPUs (AMD EPYC).", "r²SCAN+rVV10 relaxation of a slab in our DFT code, 3 runs (72 to 180 atoms): 347 to 32,403 s each on 16 vCPUs (AMD EPYC, Intel Xeon).", "r²SCAN+rVV10 single point of a slab in our DFT code, 2 runs (72 to 180 atoms): 89 to 4,340 s each on 16 vCPUs (AMD EPYC).", "r²SCAN+rVV10 relaxation of a slab in our DFT code (108 atoms): 214 s on 16 vCPUs (Intel Xeon).", "r²SCAN+rVV10 single point of a slab in our DFT code (108 atoms): 146 s on 16 vCPUs (Intel Xeon)."]}